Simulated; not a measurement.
{"formula": "SrCaCu2", "space_group": "R3m", "property": "orbital make-up of the electronic states", "method": {"name": "r²SCAN+rVV10, with Löwdin's projections of the states", "program": "our DFT code", "known_error": "In our tests on 61 crystals, our DFT code and VASP agreed within 0.05 eV on a centre and 1 point on a share nine times in ten, but another choice of orbitals often changes a share by 10 to 60% of itself, and typically moves a centre by 0.1 eV, or by 0.3 for an early metal's d and 0.7 for a metal's p."}, "notes": ["Our DFT code projects the states on free atoms' orbitals, made orthogonal by Löwdin's method, and our own script averages over energy, so counts and shares are approximate.", "A shell's centre is the mean energy of the middle 80% of its filled states, over all its element's atoms, and its marks are the means around their 10% and 90% points. Its count includes its share of the bonds, so a formally empty shell has one too.", "Energies are from the Fermi level, and states are counted down to −12 eV. A shell may have gaps between its marks, so its centre is a mean and needn't be a level. Weight in a distant band can pull a mark far out, and the centre too.", "Densities of states are of both spins, and are converged to about 5%, except beside narrow peaks and in dips. Those at the Fermi level are averaged over about 0.1 eV, so beside a steep edge they take in its tail.", "The empty d shells of Sr and Ca are projected on for the shares, and not for the counts.", "The d shells of Sr and Ca are wide enough to take in part of the neighbours' states, so their weight at the Fermi level can be too high."], "caution": "Some of these results are doubtful; see the notes after them.", "values": {"filled_shells": {"Cu 3d": {"electrons_per_atom": 9.9, "centre_eV": -3.14, "lower_mark_eV": -3.8, "upper_mark_eV": -2.3}}, "states_at_the_fermi_level_per_eV_per_atom": 0.52, "mean_states_per_eV_per_atom_in_ranges_from_the_fermi_level": {"−1.5 to 0 eV": 0.45, "−0.3 to 0 eV": 0.45, "0 to 0.3 eV": 0.69, "0 to 1.5 eV": 0.81}, "shares_at_the_fermi_level_percent": {"Sr 4d": 29, "Ca 3d": 20, "Cu 3d": 6, "the rest": 45}, "states_at_the_fermi_level_per_eV_per_atom_of_its_element": {"Sr 4d": 0.6, "Ca 3d": 0.42, "Cu 3d": 0.059}}, "structure": {"cell": {"a": 4.2, "c": 22.222}, "sites": [["Sr", "3a", 0, 0, 0], ["Ca", "3a", 0, 0, 0.1733], ["Cu", "3a", 0, 0, 0.4256], ["Cu", "3a", 0, 0, 0.7595]], "relaxed_in": "r²SCAN+rVV10", "starting_structure": "a guess, made by putting other elements into another crystal's structure, and relaxing or resizing it with learned potentials"}, "ground_state": {"method": "r²SCAN+rVV10", "program": "our DFT code", "energy_above_hull_meV_per_atom": 13, "magnetic_order": "none"}, "notes_on_the_results": {"notes": ["Within 1.5 eV of the Fermi level the density of states, per eV and atom and averaged over about 0.1 eV, is highest (1.18) at +0.80 eV. Within 1.5 eV of the Fermi level it is lowest (0.30) at −1.05 eV.", "The rest of the states lies in shells that aren't named, such as most elements' outer s, or in no orbital, as between the atoms. At the Fermi level it is so large that the named shells are a poor description. Most metals' empty p shells aren't projected on, so their neighbours' counts and shares take in part of that weight.", "The remaining notes are on the crystal's structure and ground state.", "Learned potentials relaxed some other structures of this formula and put them higher, and DFT didn't calculate them, so one may still be lower."]}, "run_times": {"this_property": ["Our DFT code, r²SCAN+rVV10 single point with density of states, 2 runs (4 atoms, 10×10×10 k-mesh, 18×18×18 k-mesh for the density of states): 27 to 28 s each on 16 vCPUs (AMD EPYC).", "Of these, the runs added for the analysis of the shells (methods run: r²SCAN+rVV10) used 7.2 vCPU-minutes.", "Of these, the runs added for the analysis of the Fermi level (methods run: r²SCAN+rVV10) used 7.5 vCPU-minutes.", "A calculation may also rest on runs that weren't added for it."]}}